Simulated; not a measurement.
{"material": "P6₃/mmc LiO(11-20) on P3₁21 Te(10-10)", "family": "junctions of semiconductors and insulators", "design": {"substrate": "Te", "film": "LiO", "fit": 1}, "method": "One abrupt interface between two stoichiometric slabs in vacuum, at 0 K, with the film strained to the substrate. Indices are on the axes of each space group's standard setting. Each crystal was relaxed beforehand in r²SCAN+rVV10 in VASP. The learned potential PET-MAD ranked its faces and endings, and with D3 chose the arrangement, and but for magnetic metals and some other magnets set the film's thinning and inner displacements and each slab's far face, which DFT holds as they are. r²SCAN+rVV10 in our DFT code (PAW, 480 eV, dipole correction) relaxed up to 6 Å on each side of the interface, and the same atoms of each slab alone, for up to three pairs of endings. The values are those of the pair with the highest work of separation less the cost of its two cuts, which is the potential's less what the bare slabs gain in DFT. Band edges are those of the unstrained bulk crystals in HSE06, plus any spin–orbit shift from r²SCAN in VASP, lined up by the atoms' potentials in each slab's middle, and followed to the interface along any field there.", "check_against_measurements": {"summary": "The valence offsets were compared with published measurements on 103 pairs, whatever face was measured, and the conduction offsets on 40, many of them derived from measured gaps. They were 0.91 and 0.93 eV off (root mean square). Half of the valence offsets were within 0.38 eV, but 19 missed by over 1 eV, and the worst by 3.9 eV. Sorted afterwards, those with a face that is said to be made neutral by a partly filled plane, or with a warning of a field, did no better than predicting no change, and those with a gap of over 6 eV were about 1.2 eV off. The work and the dipole are unchecked. About a fifth of the library was added after this comparison: most of its magnets, ordered alloys and semimetals, every crystal of over 24 atoms, and those with Pr, Nd or a noble gas.", "properties": {"valence offset": {"bar": "missed, with a mean error in a change of 0.92 eV, against a bar of 0.35 and 1.76 for predicting no change", "least_change_taken_as_resolved": "0.95 eV"}, "conduction offset": {"bar": "missed, with a mean error in a change of 0.70 eV, against a bar of 0.35 and 1.42 for predicting no change", "least_change_taken_as_resolved": "0.95 eV"}}}, "warnings": ["Nothing tests how far the two crystals would react in time, or whether this interface could be grown. Other faces, endings or oxygen contents can give very different values."], "substrate": {"formula": "Te", "space_group": "P3_121", "lattice_lengths_A": [4.467, 4.467, 5.95], "face": "(10-10)", "cells_in_the_ending": 1, "outer_planes_before_relaxing": "Te, Te at 1.0 Å, Te at 2.1 Å", "hse06_gap_eV": 0.41, "r2scan_rvv10_gap_without_spin_orbit_coupling_eV": 0.34, "spin_orbit_coupling_included": true, "bare_ionisation_energy_eV": 4.7, "bare_electron_affinity_eV": 4.29}, "film": {"formula": "LiO", "space_group": "P6_3/mmc", "lattice_lengths_A": [3.1, 3.1, 7.562], "face": "(11-20)", "cells_in_the_ending": 1, "outer_planes_before_relaxing": "Li₄O₄, Li₄O₄ at 1.6 Å", "on_the_relaxed_bare_face": "each element's outermost atom lies at a depth of 0.0 Å for Li and 0.1 Å for O", "note": "The lattice lengths are the unstrained crystal's, and the bare levels the strained film's.", "hse06_gap_eV": 4.36, "r2scan_rvv10_gap_without_spin_orbit_coupling_eV": 2.72, "spin_orbit_coupling_included": false, "bare_ionisation_energy_eV": 6.01, "bare_electron_affinity_eV": 1.65}, "fit": "2 cells of LiO(11-20) on 3 of Te(10-10), with [0001] along [1-21-3], in 79.7 Å² and 230 atoms; the film is strained by +2.0% and −3.8% in the plane and +0.2% along its normal", "values": {"valence_offset_eV": -1.77, "conduction_offset_eV": 2.18, "work_of_separation_J_per_m2": 0.37, "shortest_distance_across_A": 2.77, "interface_dipole_eV": -0.46, "alignment": "straddling (type I), with the lower conduction edge in Te and the higher valence edge in Te"}, "standard_errors": {}, "definitions": {"valence_offset_eV": "The film's valence edge less the substrate's.", "conduction_offset_eV": "The film's conduction edge less the substrate's.", "work_of_separation_J_per_m2": "The energy to part the interface into two relaxed slabs, with the film still strained.", "shortest_distance_across_A": "The shortest distance between an atom of the substrate and one of the film.", "interface_dipole_eV": "How far joining raises the film's levels against the substrate's, from where a common vacuum level puts them."}, "search": ["the learned potential PET-MAD, with D3's dispersion, relaxed 32 placings, and has a work of separation of 0.48 J/m² for this one", "Te ends, before relaxing and in one cell of its face, in Te, Te at 1.0 Å, Te at 2.1 Å", "LiO ends, before relaxing and in one cell of its face, in Li₄O₄, Li₄O₄ at 1.6 Å"], "other_endings": [], "bonding": "shortest distance across 2.77 Å (O–Te, the film's atom first); contacts within 1.17 times their covalent radii and 0.7 Å of both atoms' shortest: Li–Te 5.0 per nm² at 2.92–3.04 Å", "structure": {"cell_A": [[4.467, 5.95, 0.0], [-8.933, 5.95, 0.0], [0.0, 0.0, 53.76]], "symbols": "Te Te Te Te Te Te Te Te Te Te Te Te Te Te Te Te Te Te Te Te Te Te Te Te Te Te Te Te Te Te Te Te Te Te Te Te Te Te Te Te Te Te Te Te Te Te Te Te Te Te Te Te Te Te Li Li Li Li O O O O Li Li Li Li O O O O Li Li Li Li O O O O Li Li Li Li O O O O Li Li Li Li O O O O Li Li Li Li O O O O Li Li Li Li O O O O Li Li Li Li O O O O Li Li Li Li O O O O Li Li Li Li O O O O Li Li Li Li O O O O Li Li Li Li O O O O Li Li Li Li O O O O Li Li Li Li O O O O Li Li Li Li O O O O Li Li Li Li O O O O Li Li Li Li O O O O Li Li Li Li O O O O Li Li Li Li O O O O Li Li Li Li O O O O Li Li Li Li O O O O Li Li Li Li O O O O", "substrate_atoms": 54, "positions_from_the_learned_potential_A": [[-1.72, 5.84, 7.18], [-3.4, 7.85, 8.09], [-1.65, 9.83, 9.2], [-3.89, 5.94, 11.1], [-1.18, 7.93, 12.11], [-3.87, 9.92, 13.14], [-1.64, 5.95, 14.95], [-3.42, 7.93, 15.98], [-1.64, 9.92, 17.01], [-3.87, 5.95, 18.82], [-1.18, 7.93, 19.85], [-3.87, 9.92, 20.87], [-1.64, 5.95, 22.69], [-3.42, 7.93, 23.72], [-1.65, 9.93, 24.74], [-3.9, 6.03, 26.6], [-1.17, 8.01, 27.73], [-3.91, 10.07, 28.56], [-6.18, 5.84, 7.18], [1.07, 1.9, 8.09], [2.82, 3.88, 9.2], [-8.36, 5.94, 11.1], [-5.65, 7.93, 12.11], [0.59, 3.97, 13.14], [-6.11, 5.95, 14.95], [1.05, 1.98, 15.98], [2.83, 3.97, 17.01], [-8.34, 5.95, 18.82], [-5.65, 7.93, 19.85], [0.59, 3.97, 20.87], [-6.11, 5.95, 22.69], [1.05, 1.98, 23.72], [2.8, 3.97, 24.73], [-8.38, 6.02, 26.49], [-5.59, 7.98, 27.76], [0.6, 3.97, 28.65], [2.75, 5.84, 7.18], [1.07, 7.85, 8.09], [-1.65, 3.88, 9.2], [0.57, 5.94, 11.1], [-1.18, 1.98, 12.11], [-3.87, 3.97, 13.14], [2.83, 5.95, 14.95], [1.05, 7.93, 15.98], [-1.64, 3.97, 17.01], [0.59, 5.95, 18.82], [-1.18, 1.98, 19.85], [-3.87, 3.97, 20.87], [2.83, 5.95, 22.69], [1.05, 7.93, 23.72], [-1.66, 3.97, 24.74], [0.53, 6.01, 26.7], [-1.17, 1.95, 27.72], [-3.86, 4.03, 28.61], [1.74, 5.13, 46.38], [-0.5, 2.15, 46.34], [-4.27, 11.45, 46.58], [-5.66, 7.73, 46.58], [1.47, 2.14, 46.51], [-6.93, 5.14, 46.52], [-3.37, 9.87, 46.53], [2.38, 3.36, 46.53], [-4.96, 9.59, 45.07], [-7.2, 6.62, 45.02], [-2.3, 10.04, 44.98], [1.31, 3.19, 44.98], [-5.14, 6.56, 45.06], [-0.33, 0.72, 45.06], [3.24, 5.46, 45.09], [-4.23, 7.77, 45.08], [1.73, 5.13, 43.4], [-0.5, 2.15, 43.44], [-4.57, 11.55, 43.47], [-5.36, 7.63, 43.47], [-7.29, 7.99, 43.45], [-7.1, 5.24, 43.46], [-3.52, 9.95, 43.46], [-6.41, 9.23, 43.46], [-4.96, 9.59, 41.92], [-7.2, 6.62, 41.92], [-2.36, 10.09, 41.92], [1.37, 3.14, 41.92], [-5.02, 6.47, 41.92], [-0.45, 0.81, 41.92], [3.16, 5.49, 41.92], [-4.16, 7.74, 41.92], [1.74, 5.13, 40.37], [-0.5, 2.15, 40.37], [-4.6, 11.58, 40.37], [-5.33, 7.61, 40.37], [-7.25, 7.96, 40.37], [-7.15, 5.27, 40.37], [-3.54, 9.95, 40.37], [-6.39, 9.23, 40.37], [-4.96, 9.59, 38.82], [-7.2, 6.62, 38.82], [-2.36, 10.09, 38.82], [1.37, 3.14, 38.82], [-5.02, 6.47, 38.81], [-0.45, 0.81, 38.82], [3.16, 5.49, 38.82], [-4.16, 7.74, 38.82], [1.74, 5.13, 37.26], [-0.5, 2.15, 37.26], [-4.6, 11.58, 37.26], [-5.33, 7.61, 37.26], [-7.25, 7.96, 37.26], [-7.15, 5.27, 37.26], [-3.54, 9.95, 37.26], [-6.39, 9.23, 37.26], [-4.96, 9.59, 35.71], [-7.2, 6.62, 35.71], [-2.36, 10.09, 35.71], [1.37, 3.14, 35.71], [-5.02, 6.47, 35.71], [-0.45, 0.81, 35.71], [3.16, 5.49, 35.71], [-4.16, 7.74, 35.71], [1.73, 5.13, 34.21], [-0.51, 2.15, 34.17], [-4.57, 11.56, 34.15], [-5.36, 7.62, 34.14], [-7.29, 7.99, 34.17], [-7.12, 5.25, 34.19], [-3.52, 9.95, 34.2], [-6.4, 9.23, 34.18], [-4.99, 9.57, 32.58], [-7.21, 6.63, 32.58], [-2.27, 10.06, 32.71], [1.29, 3.17, 32.66], [-5.13, 6.55, 32.52], [-0.37, 0.75, 32.56], [3.22, 5.47, 32.57], [-4.23, 7.76, 32.55], [-2.72, 8.09, 31.26], [-4.97, 5.1, 31.2], [-4.36, 11.44, 31.06], [-5.65, 7.71, 30.92], [1.47, 2.15, 31.1], [-6.99, 5.15, 31.14], [-3.39, 9.87, 31.25], [2.41, 3.34, 31.16], [-2.73, 8.1, 46.38], [-4.97, 5.13, 46.34], [0.19, 8.47, 46.58], [-1.19, 4.76, 46.58], [-3.0, 5.11, 46.51], [-2.46, 2.17, 46.52], [1.1, 6.9, 46.53], [-2.09, 6.33, 46.53], [-0.5, 6.61, 45.07], [-2.73, 3.64, 45.02], [2.16, 7.07, 44.98], [-3.16, 6.16, 44.98], [-0.67, 3.58, 45.06], [-4.79, 3.7, 45.06], [-1.23, 8.43, 45.09], [0.24, 4.8, 45.08], [-2.73, 8.1, 43.4], [-4.97, 5.13, 43.44], [-0.1, 8.58, 43.47], [-0.9, 4.65, 43.47], [-2.83, 5.02, 43.45], [-2.64, 2.26, 43.46], [0.95, 6.97, 43.46], [-1.94, 6.26, 43.46], [-0.5, 6.61, 41.92], [-2.73, 3.64, 41.92], [2.1, 7.11, 41.92], [-3.1, 6.12, 41.92], [-0.55, 3.5, 41.92], [-4.91, 3.78, 41.92], [-1.3, 8.46, 41.92], [0.31, 4.77, 41.92], [-2.73, 8.1, 40.37], [-4.96, 5.13, 40.37], [-0.13, 8.6, 40.37], [-0.87, 4.63, 40.37], [-2.78, 4.99, 40.37], [-2.68, 2.29, 40.37], [0.93, 6.98, 40.37], [-1.93, 6.26, 40.37], [-0.5, 6.61, 38.82], [-2.73, 3.64, 38.82], [2.1, 7.11, 38.82], [-3.1, 6.12, 38.82], [-0.55, 3.5, 38.81], [-4.91, 3.78, 38.82], [-1.3, 8.46, 38.82], [0.31, 4.77, 38.82], [-2.73, 8.1, 37.26], [-4.96, 5.13, 37.26], [-0.13, 8.6, 37.26], [-0.87, 4.63, 37.26], [-2.78, 4.99, 37.26], [-2.68, 2.29, 37.26], [0.93, 6.98, 37.26], [-1.93, 6.26, 37.26], [-0.5, 6.61, 35.71], [-2.73, 3.64, 35.71], [2.1, 7.11, 35.71], [-3.1, 6.12, 35.71], [-0.55, 3.5, 35.71], [-4.91, 3.78, 35.71], [-1.3, 8.46, 35.71], [0.31, 4.77, 35.71], [-2.73, 8.1, 34.23], [-4.95, 5.13, 34.18], [-0.09, 8.59, 34.16], [-0.9, 4.64, 34.16], [-2.82, 5.02, 34.18], [-2.64, 2.27, 34.18], [0.95, 6.98, 34.18], [-1.94, 6.26, 34.19], [-0.51, 6.6, 32.6], [-2.71, 3.67, 32.54], [2.14, 7.09, 32.65], [-3.16, 6.17, 32.67], [-0.65, 3.58, 32.57], [-4.81, 3.73, 32.58], [-1.22, 8.45, 32.57], [0.25, 4.79, 32.57], [1.74, 5.13, 31.25], [-0.55, 2.18, 31.21], [0.08, 8.41, 31.06], [-1.04, 4.83, 30.94], [-2.88, 5.14, 31.14], [-2.54, 2.2, 31.11], [1.09, 6.9, 31.1], [-2.01, 6.36, 31.19]], "relaxed_positions_A": [[-1.72, 5.84, 7.18], [-3.4, 7.85, 8.09], [-1.65, 9.83, 9.2], [-3.89, 5.94, 11.1], [-1.18, 7.93, 12.11], [-3.87, 9.92, 13.14], [-1.64, 5.95, 14.95], [-3.42, 7.93, 15.98], [-1.64, 9.92, 17.01], [-3.87, 5.95, 18.82], [-1.18, 7.93, 19.85], [-3.87, 9.92, 20.87], [-1.64, 5.95, 22.69], [-3.42, 7.93, 23.72], [-1.63, 9.94, 24.73], [-3.86, 6.02, 26.59], [-1.17, 7.97, 27.66], [-3.9, 10.08, 28.51], [-6.18, 5.84, 7.18], [1.07, 1.9, 8.09], [2.82, 3.88, 9.2], [-8.36, 5.94, 11.1], [-5.65, 7.93, 12.11], [0.59, 3.97, 13.14], [-6.11, 5.95, 14.95], [1.05, 1.98, 15.98], [2.83, 3.97, 17.01], [-8.34, 5.95, 18.82], [-5.65, 7.93, 19.85], [0.59, 3.97, 20.87], [-6.11, 5.95, 22.69], [1.05, 1.98, 23.72], [2.83, 3.99, 24.71], [-8.34, 6.0, 26.43], [-5.61, 7.98, 27.69], [0.56, 3.91, 28.58], [2.75, 5.84, 7.18], [1.07, 7.85, 8.09], [-1.65, 3.88, 9.2], [0.57, 5.94, 11.1], [-1.18, 1.98, 12.11], [-3.87, 3.97, 13.14], [2.83, 5.95, 14.95], [1.05, 7.93, 15.98], [-1.64, 3.97, 17.01], [0.59, 5.95, 18.82], [-1.18, 1.98, 19.85], [-3.87, 3.97, 20.87], [2.83, 5.95, 22.69], [1.05, 7.93, 23.72], [-1.64, 3.98, 24.73], [0.58, 5.96, 26.66], [-1.24, 1.91, 27.6], [-3.84, 4.01, 28.58], [1.73, 5.13, 46.39], [-0.51, 2.15, 46.35], [-4.28, 11.45, 46.59], [-5.66, 7.74, 46.59], [1.46, 2.14, 46.52], [-6.93, 5.14, 46.53], [-3.38, 9.87, 46.54], [2.37, 3.36, 46.54], [-4.97, 9.59, 45.08], [-7.21, 6.62, 45.03], [-2.31, 10.04, 44.99], [1.3, 3.19, 44.98], [-5.14, 6.56, 45.07], [-0.34, 0.72, 45.07], [3.23, 5.46, 45.09], [-4.24, 7.77, 45.09], [1.73, 5.13, 43.41], [-0.51, 2.15, 43.45], [-4.58, 11.55, 43.48], [-5.37, 7.63, 43.48], [-7.3, 7.99, 43.46], [-7.11, 5.24, 43.46], [-3.53, 9.95, 43.46], [-6.42, 9.23, 43.47], [-4.97, 9.59, 41.93], [-7.2, 6.62, 41.93], [-2.37, 10.09, 41.93], [1.36, 3.14, 41.93], [-5.03, 6.47, 41.93], [-0.45, 0.81, 41.93], [3.16, 5.49, 41.93], [-4.17, 7.74, 41.93], [1.73, 5.13, 40.38], [-0.5, 2.15, 40.38], [-4.6, 11.58, 40.38], [-5.34, 7.61, 40.38], [-7.26, 7.96, 40.38], [-7.15, 5.27, 40.38], [-3.54, 9.95, 40.38], [-6.4, 9.23, 40.38], [-4.97, 9.59, 38.82], [-7.2, 6.62, 38.82], [-2.37, 10.09, 38.82], [1.36, 3.14, 38.82], [-5.03, 6.47, 38.82], [-0.45, 0.81, 38.82], [3.16, 5.49, 38.82], [-4.17, 7.74, 38.83], [1.73, 5.13, 37.27], [-0.5, 2.15, 37.27], [-4.6, 11.58, 37.27], [-5.34, 7.61, 37.27], [-7.26, 7.96, 37.27], [-7.15, 5.27, 37.27], [-3.54, 9.95, 37.27], [-6.4, 9.23, 37.27], [-4.97, 9.59, 35.72], [-7.2, 6.62, 35.72], [-2.37, 10.09, 35.72], [1.36, 3.14, 35.72], [-5.03, 6.47, 35.71], [-0.45, 0.81, 35.72], [3.16, 5.49, 35.72], [-4.17, 7.74, 35.72], [1.72, 5.13, 34.2], [-0.52, 2.15, 34.17], [-4.58, 11.56, 34.15], [-5.37, 7.61, 34.14], [-7.3, 7.99, 34.17], [-7.12, 5.25, 34.18], [-3.53, 9.95, 34.2], [-6.41, 9.23, 34.18], [-5.0, 9.56, 32.57], [-7.22, 6.63, 32.55], [-2.29, 10.06, 32.69], [1.29, 3.17, 32.64], [-5.15, 6.55, 32.5], [-0.37, 0.75, 32.54], [3.21, 5.46, 32.56], [-4.24, 7.75, 32.53], [-2.73, 8.09, 31.26], [-4.98, 5.1, 31.19], [-4.39, 11.44, 31.04], [-5.65, 7.7, 30.91], [1.47, 2.15, 31.06], [-7.02, 5.14, 31.11], [-3.41, 9.86, 31.22], [2.41, 3.34, 31.14], [-2.74, 8.1, 46.39], [-4.97, 5.13, 46.35], [0.19, 8.47, 46.59], [-1.2, 4.76, 46.59], [-3.01, 5.11, 46.52], [-2.47, 2.17, 46.53], [1.09, 6.9, 46.54], [-2.1, 6.33, 46.54], [-0.5, 6.61, 45.08], [-2.74, 3.64, 45.03], [2.15, 7.07, 44.99], [-3.17, 6.16, 44.98], [-0.68, 3.58, 45.07], [-4.8, 3.7, 45.07], [-1.24, 8.43, 45.09], [0.23, 4.8, 45.09], [-2.74, 8.1, 43.41], [-4.97, 5.13, 43.45], [-0.11, 8.58, 43.48], [-0.91, 4.65, 43.48], [-2.83, 5.02, 43.46], [-2.64, 2.26, 43.46], [0.94, 6.97, 43.46], [-1.95, 6.26, 43.47], [-0.5, 6.62, 41.93], [-2.74, 3.64, 41.93], [2.1, 7.11, 41.93], [-3.11, 6.12, 41.93], [-0.56, 3.5, 41.93], [-4.92, 3.78, 41.93], [-1.31, 8.46, 41.93], [0.3, 4.77, 41.93], [-2.74, 8.1, 40.38], [-4.97, 5.13, 40.38], [-0.14, 8.6, 40.38], [-0.87, 4.63, 40.38], [-2.79, 4.99, 40.38], [-2.69, 2.29, 40.38], [0.92, 6.98, 40.38], [-1.94, 6.26, 40.38], [-0.5, 6.62, 38.82], [-2.74, 3.64, 38.82], [2.1, 7.11, 38.82], [-3.11, 6.12, 38.82], [-0.56, 3.5, 38.82], [-4.92, 3.78, 38.82], [-1.31, 8.46, 38.82], [0.3, 4.77, 38.83], [-2.74, 8.1, 37.27], [-4.97, 5.13, 37.27], [-0.14, 8.6, 37.27], [-0.87, 4.63, 37.27], [-2.79, 4.99, 37.27], [-2.69, 2.29, 37.27], [0.92, 6.98, 37.27], [-1.94, 6.26, 37.27], [-0.5, 6.62, 35.72], [-2.74, 3.64, 35.72], [2.1, 7.11, 35.72], [-3.11, 6.12, 35.72], [-0.56, 3.5, 35.71], [-4.92, 3.78, 35.72], [-1.31, 8.46, 35.72], [0.3, 4.77, 35.72], [-2.73, 8.1, 34.22], [-4.97, 5.13, 34.17], [-0.09, 8.59, 34.15], [-0.91, 4.64, 34.15], [-2.84, 5.02, 34.17], [-2.65, 2.27, 34.17], [0.94, 6.97, 34.19], [-1.95, 6.26, 34.2], [-0.51, 6.6, 32.59], [-2.73, 3.66, 32.52], [2.14, 7.09, 32.64], [-3.16, 6.16, 32.65], [-0.67, 3.58, 32.55], [-4.82, 3.73, 32.56], [-1.23, 8.45, 32.56], [0.25, 4.79, 32.56], [1.73, 5.13, 31.24], [-0.56, 2.18, 31.2], [0.05, 8.39, 31.04], [-1.04, 4.83, 30.94], [-2.89, 5.15, 31.07], [-2.56, 2.21, 31.08], [1.07, 6.9, 31.11], [-2.0, 6.37, 31.18]], "largest_force_eV_per_A": 0.024}, "run_times": ["structure search with the learned potential PET-MAD and D3 (230 atoms): 447 s on 16 vCPUs (Intel Xeon).", "r²SCAN+rVV10 potentials and edges of a bulk crystal in our DFT code, 2 runs (3 to 8 atoms): 4 s each on 16 vCPUs (AMD EPYC).", "HSE06 band edges of a bulk crystal in our DFT code, 2 runs (3 to 8 atoms): 3 to 7 s each on 16 vCPUs (AMD EPYC).", "r²SCAN+rVV10 relaxation of a slab in our DFT code, 3 runs (54 to 230 atoms): 77 to 749 s each on 16 vCPUs (Intel Xeon).", "r²SCAN+rVV10 single point of a slab in our DFT code, 3 runs (54 to 230 atoms): 54 to 280 s each on 16 vCPUs (Intel Xeon)."]}